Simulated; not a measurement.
{"property": "nucleation of a metal on a surface: a small cluster, flat against heaped", "metal": "Ru", "atoms": 5, "substrate": "bare monoclinic ZrO₂(-111)", "series": ["Ru clusters on bare monoclinic ZrO₂(-111), by the number of atoms", "Clusters of 5 atoms on bare monoclinic ZrO₂(-111), by the metal", "Clusters of 5 Ru atoms, by the substrate"], "slab": "The slab was cut from the bulk crystal, with 3 trilayers, of which the lowest is held. Its back is bare and relaxed. Its cell has 108 atoms.", "method": "Plane-wave PAW DFT, with a dipole correction, a 2×2 k-mesh and 0.03 eV of Gaussian smearing, from which the energies are extrapolated to none. r²SCAN+rVV10 (cutoff 570 eV) chose the structures. PBEsol (510 eV) and rev-vdW-DF2 (510 eV) relaxed those again wherever they give a value, with no wider search. All are on r²SCAN+rVV10's lattice. In the DFT code each final energy had a search for lower electronic states with collinear spins, which doesn't try every magnetic order. There is no spin–orbit, zero-point or thermal term, and no vibrations were calculated. The free atom is in each method's lowest state, which needn't be the real atom's.", "search": "The learned potentials PET-MAD-S v1.6.0 and PET-OMat-S v1.0.0 (with D3) and a third one relaxed 470 random, grown and altered starts, and any that split or came within 4.3 Å of its periodic image was dropped. r²SCAN+rVV10 at 450 eV on a 1×1 k-mesh shifted off Γ began to relax 26 of their low structures, and went on with 8, of which 3 had the full settings. A potential also chose some of the relaxations' steps, but every structure here ends on DFT's own forces (at most 0.06 eV/Å, or 0.08 in the other relaxed methods).", "definitions": "A cluster is heaped if an atom sits on top of others, or stands over 1.2 Å above one and clearly further from the slab, so an upright one counts. Any other is called flat, and can be tilted, puckered or even three-dimensional. Either may be a saddle. One under which a bond of the slab has parted counts apart, as reacted. Reactions, alloying and defects weren't searched for. But for their difference, the energies are of the lower of flat and heaped, and a positive binding is a gain.", "known_errors": "This method missed our own marks against measurements. In r²SCAN+rVV10, dimers' binding on metals had a median error of 47% (0.09 eV; always guessing the measured median gives 34%), too strong in 6 of 14, with the right sign in 10 of 11 changes over 0.1 eV. Lone atoms' binding, nearly all on metals, had a median error of 26% (0.53 eV; always guessing the measured median gives 15%), too strong in 21 of 26, with the right sign in 48 of 62 changes over 0.1 eV. Whether the flat cluster of six is the lower gave the observed wetting in 50 of 59 pairs, and wrongly said 'wets' in 9 and 'does not wet' in 0, while guessing that metals alone are wetted gets 50. No nitride, silica or passivated face was among these. A search of twice the effort from another seed, on 25 random pairs of this sort, ended over 0.1 eV lower for 8 of 129 structures and as much higher for 1 (by at most 1.2 eV, or 11% of that one's binding against free atoms). It found 6 forms that the first hadn't, and missed 3. With a denser mesh (and a metal one layer thicker) or a wider sheet, the binding per atom of 12 clusters of four against free atoms moved by at most 0.09 eV (2%). Heaped less flat moved by at most 0.11 eV (10% of its mean size), but for one case whose new search missed the lowest heap, by 2.0 eV.", "doubts": ["Some of these results are doubtful; see the notes after them."], "energies_eV": {"heaped less flat, for the whole cluster (positive if flat is lower)": {"r²SCAN+rVV10": -1.06, "PBEsol": -1.25, "rev-vdW-DF2": -1.21}, "binding per atom, against lone adatoms": {"r²SCAN+rVV10": 1.6, "PBEsol": 1.6, "rev-vdW-DF2": 1.59}, "binding of the last atom, against a lone adatom": {"r²SCAN+rVV10": 2.6, "PBEsol": 2.83, "rev-vdW-DF2": 2.69}, "energy per atom over the bulk metal": {"r²SCAN+rVV10": 2.42, "PBEsol": 2.56, "rev-vdW-DF2": 2.42}, "binding per atom, against free atoms": {"r²SCAN+rVV10": 4.25, "PBEsol": 5.21, "rev-vdW-DF2": 4.74}, "binding against two clusters, of 3 and 2 atoms": {"r²SCAN+rVV10": 3.23, "PBEsol": 3.58, "rev-vdW-DF2": 3.49}}, "agreement_on_the_sign": {"heaped less flat, for the whole cluster (positive if flat is lower)": "all 3 methods agree", "binding per atom, against lone adatoms": "all 3 methods agree"}, "structures_in_r²SCAN+rVV10": {"surface_cell_ang": [[11.97, 0.0], [-4.98, 11.11]], "flat": {"shape": "planar", "raised_atoms": 0, "distances_between_neighbours_ang": [2.25, 2.28, 2.37, 2.38, 2.44, 3.3], "each_atom's_nearest_in_the_slab_ang": ["O 2.23", "O 2.17", "Zr 2.75, O 3.00", "O 2.01, O 2.25", "O 2.05, O 2.06"], "heights_over_the_clean_slab's_highest_atom_but_H_ang": [0.97, 1.19, 1.22, 0.95, 0.6], "largest_move_of_a_slab_atom_but_H_ang": 0.59, "bader_charge_e": 0.4, "atoms'_Hirshfeld_moments_muB": [1.3, 1.2, 0.5, 0.4, 0.5], "moment_of_the_cell_muB": 4.0, "highest_filled_and_lowest_empty_level_on_the_mesh_from_the_vacuum_eV": [-4.38, -3.61], "binding_within_the_cluster_lifted_off_and_frozen_eV": 12.61, "binding_of_that_frozen_cluster_to_the_slab_eV": 7.56, "distance_to_its_periodic_image_ang": 7.0, "atoms_from_its_middle_ang": ["Ru -1.16 -0.99 -0.01", "Ru 0.70 -2.24 0.20", "Ru 0.06 1.04 0.23", "Ru 2.05 -0.22 -0.04", "Ru -1.65 2.41 -0.39"], "nearest_slab_atoms_ang": ["O 1.63 -0.19 -2.00", "O -1.81 2.11 -2.41", "O -1.66 4.41 -0.89", "O 0.66 -3.86 -1.23", "O -2.26 -2.70 -0.92", "O 3.89 0.74 -0.90", "O -2.60 -0.31 -2.10", "Zr 1.96 -2.27 -2.14", "Zr -0.56 0.23 -2.33", "Zr -0.43 3.74 -2.50", "Zr 2.46 1.88 -1.91", "Zr -3.81 1.45 -2.10", "O -4.37 3.61 -1.50", "O -0.14 -1.80 -2.95", "O 3.98 -1.68 -2.22"]}, "heaped": {"shape": "three-dimensional", "raised_atoms": 1, "distances_between_neighbours_ang": [2.26, 2.35, 2.36, 2.45, 2.47, 2.49, 2.51, 2.8], "each_atom's_nearest_in_the_slab_ang": ["O 2.20", "O 1.99", "O 2.15", "O 4.12", "O 2.15, O 2.28"], "heights_over_the_clean_slab's_highest_atom_but_H_ang": [1.19, 1.17, 1.11, 2.78, 0.66], "largest_move_of_a_slab_atom_but_H_ang": 0.73, "bader_charge_e": 0.37, "atoms'_Hirshfeld_moments_muB": [0.6, 1.2, 0.8, 1.4, 0.0], "moment_of_the_cell_muB": 4.0, "highest_filled_and_lowest_empty_level_on_the_mesh_from_the_vacuum_eV": [-4.09, -3.5], "binding_within_the_cluster_lifted_off_and_frozen_eV": 14.01, "binding_of_that_frozen_cluster_to_the_slab_eV": 7.22, "distance_to_its_periodic_image_ang": 8.6, "atoms_from_its_middle_ang": ["Ru -1.68 -0.23 -0.19", "Ru -0.02 -1.75 -0.21", "Ru 1.71 -0.15 -0.27", "Ru 0.05 0.54 1.40", "Ru -0.06 1.58 -0.72"], "nearest_slab_atoms_ang": ["O -0.48 -3.34 -1.32", "O -0.03 3.64 -1.32", "O 3.10 -0.78 -1.78", "O -3.28 -0.63 -1.65", "O -0.20 1.56 -2.99", "Zr 0.90 -0.32 -2.74", "Zr -2.15 0.98 -2.61", "Zr 1.24 3.10 -2.89", "O -1.06 -0.95 -2.99", "Zr -2.17 -2.50 -2.31", "O -2.73 3.04 -1.95"]}}, "lone_adatom": {"binding_against_the_free_atom_eV": {"r²SCAN+rVV10": 2.65, "PBEsol": 3.61, "rev-vdW-DF2": 3.14}, "in_r²SCAN+rVV10": {"each_atom's_nearest_in_the_slab_ang": ["O 2.00, O 2.07"], "heights_over_the_clean_slab's_highest_atom_but_H_ang": [0.22], "largest_move_of_a_slab_atom_but_H_ang": 0.65, "bader_charge_e": 0.19, "atoms'_Hirshfeld_moments_muB": [0.0], "moment_of_the_cell_muB": 0.0, "highest_filled_and_lowest_empty_level_on_the_mesh_from_the_vacuum_eV": [-4.52, -2.83]}}, "free_atom's_unpaired_electrons": {"r²SCAN+rVV10": 4.0, "PBEsol": 4.0, "rev-vdW-DF2": 4.0, "HSE06+D3(BJ)": 4.0}, "bulk_metal_cohesive_energy_eV": {"r²SCAN+rVV10": 6.67, "PBEsol": 7.77, "rev-vdW-DF2": 7.16}, "clean_slab_in_r²SCAN+rVV10": {"band_edges_from_the_vacuum_on_a_2x2_mesh_through_Gamma_eV": [-6.85, -2.73]}, "other_runs": "Those of the lone adatom, the clean slab and the other references are in this pair's record of two atoms, and each smaller cluster's in its own.", "notes_on_the_results": {"doubts": ["With 1 Ru a reacted structure lies lower in r²SCAN+rVV10, so the intact ones that the energies use are only metastable.", "The program questioned the state or energy of the lone adatom in HSE06+D3(BJ) (dispersion_reference_change), the flat cluster of 4 in HSE06+D3(BJ) (dispersion_reference_change) and the heaped cluster of 4 in HSE06+D3(BJ) (dispersion_reference_change)."]}, "run_times": ["relaxations with a learned potential, and not DFT, 5 runs (113 atoms): 1 to 25 s each on one shared H100.", "search for a cluster's structures on the learned potential PET-MAD-S v1.6.0 (113 atoms): 708 s on 8 vCPUs (Intel Xeon).", "search for a cluster's structures on the learned potential PET-OMat-S v1.0.0 (113 atoms): 764 s on 8 vCPUs (AMD EPYC).", "r²SCAN+rVV10 points of a first look at a cluster, in the DFT code, 12 runs (113 atoms): 555 to 1,464 s each on 8 vCPUs (AMD EPYC 9755, Intel Xeon).", "r²SCAN+rVV10 points of a first look at a cluster (first steps chosen on PET-MAD-S v1.6.0, corrected to them), in the DFT code, 6 runs (113 atoms): 448 to 3,157 s each on 8 vCPUs (AMD EPYC, AMD EPYC 9755, Intel Xeon).", "r²SCAN+rVV10 points of a first look at a cluster (first steps chosen on PET-OMat-S v1.0.0, corrected to them), in the DFT code, 8 runs (113 atoms): 568 to 1,672 s each on 8 vCPUs (AMD EPYC, AMD EPYC 9755, Intel Xeon).", "r²SCAN+rVV10 points that relax a cluster, in the DFT code, 2 runs (113 atoms): 609 to 870 s each on 8 vCPUs (Intel Xeon).", "r²SCAN+rVV10 points that relax a cluster (first steps chosen on PET-OMat-S v1.0.0, corrected to them), in the DFT code, 4 runs (113 atoms): 277 to 2,530 s each on 8 vCPUs (AMD EPYC, Intel Xeon).", "r²SCAN+rVV10 points that relax a cluster (first steps chosen on PET-MAD-S v1.6.0, corrected to them), in the DFT code, 2 runs (113 atoms): 243 to 479 s each on 8 vCPUs (AMD EPYC, Intel Xeon).", "r²SCAN+rVV10 points that relax a cluster, with the search for lower states, in the DFT code, 2 runs (113 atoms): 2,583 to 2,782 s each on 16 vCPUs (AMD EPYC, Intel Xeon).", "r²SCAN+rVV10 points that relax a cluster, with the search for lower states (first steps chosen on PET-MAD-S v1.6.0, corrected to them), in the DFT code (113 atoms): 1,374 s on 16 vCPUs (AMD EPYC).", "PBEsol points that relax a cluster, with the search for lower states, in the DFT code, 2 runs (113 atoms): 491 to 530 s each on 16 vCPUs (AMD EPYC, Intel Xeon).", "rev-vdW-DF2 points that relax a cluster, with the search for lower states, in the DFT code, 2 runs (113 atoms): 639 to 748 s each on 16 vCPUs (AMD EPYC, Intel Xeon).", "r²SCAN+rVV10 single points of a cluster lifted off its slab, with the search for lower states, in the DFT code, 2 runs (5 atoms): 410 to 538 s each on 8 vCPUs (AMD EPYC)."]}